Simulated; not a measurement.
{"formula": "La2Mn3Sn5", "space_group": "Ibam", "property": "magnetic ground state among collinear orders", "method": {"name": "r²SCAN", "program": "dft", "known_error": "On metals of V to Ni other than oxides and halides in our tests, it told rightly whether a magnet has a net moment or is an antiferromagnet in 82 of 96, made strong magnets' net moments 14% too large on average, and gave moments to 13 of 22 that have no magnetic order. Its competing phases and elements may have used any of our builds. Put on one zero, their energies agreed within 0.13 meV per atom in nine of ten, but about one magnetic run in fifty ended in another state."}, "notes": ["The moments are spins alone, and a site's is that within a sphere whose radius is about 0.4 of its atom's shortest bond.", "A label such as Mn1 counts that element's sites, in the structure's order.", "The values with spin–orbit coupling rest on a further run, with no atom moved and the spins started along c. All the others leave it out.", "Plain r²SCAN's moments in the antiferromagnetic metals that we tested were about right where the measured ones are large, but 1 to 2 μB too high where those are about 2 μB or less. Plain r²SCAN also gives moments, small or large, to many metals that have no magnetic order."], "caution": "Some of these results are doubtful; see the notes after them.", "structure": {"cell": {"a": 10.903, "b": 13.676, "c": 6.518}, "sites": [["La", "8j", 0.2327, 0.358, 0], ["Mn", "4a", 0, 0, 0.25], ["Mn", "8j", 0.0858, 0.6438, 0], ["Sn", "4b", 0.5, 0, 0.25], ["Sn", "8g", 0, 0.213, 0.25], ["Sn", "8j", 0.1818, 0.0887, 0]], "relaxed_in": "r²SCAN", "starting_structure": "a guess, made by putting other elements into a known structure and scaling its cell"}, "values": {"magnetic_order": "antiferromagnetic", "kind_of_order_is_decided_in_this_method": true, "net_moment_μB_per_formula_unit": 0.0, "site_moments_μB": {"La": [0.04, -0.04], "Mn1": [3.97, -3.97], "Mn2": [3.62, -3.62]}, "with_spin_orbit": {"sizes_of_spin_moments_μB": {"Mn": {"from": 3.62, "to": 3.96}}}, "without_it_on_the_same_k_points": {"sizes_of_spin_moments_μB": {"Mn": {"from": 3.62, "to": 3.97}}}, "list_of_orders": [{"order": "parallel spins", "energy_meV_per_magnetic_atom": 0}, {"order": "the ground state's order (spins opposed in all of the Mn1–Mn1 pairs at 3.30 Å, all of the Mn2–Mn2 pairs at 3.84 Å and none at 4.31 Å)", "energy_meV_per_magnetic_atom": 2.6}, {"order": "spins opposed in half of the Mn1–Mn1 pairs at 3.30 Å, half of the Mn2–Mn2 pairs at 3.84 Å and half at 4.31 Å", "energy_meV_per_magnetic_atom": 4.1}]}, "ground_state": {"method": "r²SCAN", "program": "dft", "energy_above_hull_meV_per_atom": 71}, "notes_on_the_results": {"notes": ["By their coarse meshes of k-points, the list's energies can be several meV off.", "Spins are opposed in all of the Mn1–Mn1 pairs at 3.26 Å and in all of the Mn2–Mn2 pairs at 3.76 Å. The spins form (001) layers 1.6 Å apart, two up and two down.", "This is the lowest state found from 19 collinear starts. The list's distances and energies, per Mn, are from rougher runs with fewer k-points, on the structure relaxed from parallel spins. With the two compared states relaxed and with the full k-points, this state lies 4.1 meV per Mn below parallel spins. The list leaves out further states, from +5.8 up.", "By our own fit to the orders' energies, the couplings compete. So a non-collinear order, which this search leaves out, is likely to be lower.", "In its magnetic order, a distortion shifts atoms by up to 0.02 Å, which is averaged out in the structure that is given."]}}